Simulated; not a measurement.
{"material": "R-3m GeSb₂Te₄(0001) on R-3c IrF₃(01-12)", "family": "junctions of semiconductors and insulators", "design": {"substrate": "IrF3", "film": "GeSb2Te4", "fit": 1}, "method": "One abrupt interface between two stoichiometric slabs in vacuum, at 0 K, with the film strained to the substrate. Indices are on the axes of each space group's standard setting. Each crystal was relaxed beforehand in r²SCAN+rVV10 in VASP. The learned potential PET-MAD ranked its faces and endings, and with D3 chose the arrangement, and but for magnetic metals and some other magnets set the film's thinning and inner displacements and each slab's far face, which DFT holds as they are. r²SCAN+rVV10 in our DFT code (PAW, 480 eV, dipole correction) relaxed up to 6 Å on each side of the interface, and the same atoms of each slab alone, for up to three pairs of endings. The values are those of the pair with the highest work of separation less the cost of its two cuts, which is the potential's less what the bare slabs gain in DFT. Band edges are those of the unstrained bulk crystals in HSE06, plus any spin–orbit shift, lined up by the atoms' potentials in each slab's middle, and followed to the interface along any field there. The spin–orbit shifts of GeSb₂Te₄ are HSE06's own, on that build. They're how far the whole zone's edges move, against the mean potential, when the coupling is turned on. The spin–orbit shifts of IrF₃ are from r²SCAN in VASP.", "check_against_measurements": {"summary": "The valence offsets were compared with published measurements on 103 pairs, whatever face was measured, and the conduction offsets on 40, many of them derived from measured gaps. They were 0.91 and 0.93 eV off (root mean square). Half of the valence offsets were within 0.38 eV, but 19 missed by over 1 eV, and the worst by 3.9 eV. Sorted afterwards, those with a face that is said to be made neutral by a partly filled plane, or with a warning of a field, did no better than predicting no change, and those with a gap of over 6 eV were about 1.2 eV off. The work and the dipole are unchecked. About a fifth of the library was added after this comparison: most of its magnets, ordered alloys and semimetals, every crystal of over 24 atoms, and those with Pr, Nd or a noble gas.", "properties": {"valence offset": {"bar": "missed, with a mean error in a change of 0.92 eV, against a bar of 0.35 and 1.76 for predicting no change", "least_change_taken_as_resolved": "0.95 eV"}, "conduction offset": {"bar": "missed, with a mean error in a change of 0.70 eV, against a bar of 0.35 and 1.42 for predicting no change", "least_change_taken_as_resolved": "0.95 eV"}}}, "known_limit": "Our DFT code often warns that a k-mesh, which is shifted off Γ, lacks the crystal's symmetry. For 107 bulk crystals with that warning, the HSE06 gaps were within 0.1 eV of VASP's. Its effect on the slabs is untested.", "warnings": ["GeSb₂Te₄ is a small ordered cell, which stands for a crystal whose mixed atoms are usually disordered. Its gap and band edges may differ from a random one's by a few tenths of an eV.", "Nothing tests how far the two crystals would react in time, or whether this interface could be grown. Other faces, endings or oxygen contents can give very different values."], "caution": "Some of these results are doubtful; see the notes after them.", "substrate": {"formula": "IrF3", "space_group": "R-3c", "lattice_lengths_A": [4.888, 4.888, 13.604], "face": "(01-12)", "cells_in_the_ending": 1, "outer_planes_before_relaxing": "F, F₂ at 1.2 Å, Ir₂ at 1.8 Å, F₂ at 2.4 Å (the cut goes through a plane of F₂, and leaves it partly filled, with F)", "on_the_relaxed_bare_face": "each element's outermost atom lies at a depth of 0.0 Å for F and 1.7 Å for Ir", "hse06_gap_eV": 3.23, "r2scan_rvv10_gap_without_spin_orbit_coupling_eV": 1.74, "spin_orbit_coupling_included": true, "bare_ionisation_energy_eV": 8.37, "bare_electron_affinity_eV": 5.14}, "film": {"formula": "GeSb2Te4", "space_group": "R-3m", "lattice_lengths_A": [4.26, 4.26, 41.25], "face": "(0001)", "cells_in_the_ending": 1, "outer_planes_before_relaxing": "Te, Sb at 1.7 Å", "on_the_relaxed_bare_face": "each element's outermost atom lies at a depth of 0.0 Å for Te, 1.7 Å for Sb and 5.4 Å for Ge", "note": "The lattice lengths are the unstrained crystal's, and the bare levels the strained film's.", "hse06_gap_eV": 0.12, "r2scan_rvv10_gap_without_spin_orbit_coupling_eV": 0.31, "spin_orbit_coupling_included": true, "bare_ionisation_energy_eV": 4.58, "bare_electron_affinity_eV": 4.46}, "fit": "5 cells of GeSb₂Te₄(0001) on 3 of IrF₃(01-12), with [10-10] along [20-2-1], in 78.3 Å² and 214 atoms; the film is strained by +4.8% and −4.9% in the plane and +0.5% along its normal", "values": {"valence_offset_eV": 1.13, "conduction_offset_eV": -1.98, "work_of_separation_J_per_m2": 1.05, "shortest_distance_across_A": 2.55, "interface_dipole_eV": -2.66, "alignment": "straddling (type I), with the lower conduction edge in GeSb₂Te₄ and the higher valence edge in GeSb₂Te₄"}, "standard_errors": {}, "definitions": {"valence_offset_eV": "The film's valence edge less the substrate's.", "conduction_offset_eV": "The film's conduction edge less the substrate's.", "work_of_separation_J_per_m2": "The energy to part the interface into two relaxed slabs, with the film still strained.", "shortest_distance_across_A": "The shortest distance between an atom of the substrate and one of the film.", "interface_dipole_eV": "How far joining raises the film's levels against the substrate's, from where a common vacuum level puts them."}, "search": ["the learned potential PET-MAD, with D3's dispersion, relaxed 32 placings, and has a work of separation of 0.92 J/m² for this one", "IrF₃ ends, before relaxing and in one cell of its face, in F, F₂ at 1.2 Å, Ir₂ at 1.8 Å, F₂ at 2.4 Å (the cut goes through a plane of F₂, and leaves it partly filled, with F)", "GeSb₂Te₄ ends, before relaxing and in one cell of its face, in Te, Sb at 1.7 Å"], "other_endings": [], "bonding": "shortest distance across 2.55 Å (Te–F, the film's atom first); contacts within 1.17 times their covalent radii and 0.7 Å of both atoms' shortest: Te–Ir 3.8 per nm² at 2.64–2.68 Å", "structure": {"cell_A": [[4.888, 5.341, 0.0], [-9.776, 5.341, 0.0], [0.0, 0.0, 60.48]], "symbols": "F F F Ir Ir F F F F F F Ir Ir F F F F F F Ir Ir F F F F F F Ir Ir F F F F F F Ir Ir F F F F F F Ir Ir F F F F F F Ir Ir F F F F F F Ir Ir F F F F F F Ir Ir F F F F F F Ir Ir F F F F F F Ir Ir F F F F F F Ir Ir F F F F F F Ir Ir F F F F F F Ir Ir F F F F F F Ir Ir F F F F F F Ir Ir F F F F F F Ir Ir F F F F F F Ir Ir F F F Te Sb Te Ge Te Sb Te Te Sb Te Ge Te Sb Te Te Sb Te Ge Te Sb Te Te Sb Te Ge Te Sb Te Te Sb Te Ge Te Sb Te Te Sb Te Ge Te Sb Te Te Sb Te Ge Te Sb Te Te Sb Te Ge Te Sb Te Te Sb Te Ge Te Sb Te Te Sb Te Ge Te Sb Te", "substrate_atoms": 144, "positions_from_the_learned_potential_A": [[-0.93, 7.91, 6.59], [-3.36, 8.54, 7.61], [-4.18, 5.88, 7.58], [-4.98, 7.6, 8.28], [-7.44, 4.91, 8.28], [-1.74, 6.65, 8.91], [-5.76, 3.98, 8.92], [-8.2, 4.66, 10.1], [-4.06, 7.31, 10.1], [-0.79, 5.35, 11.26], [-1.65, 8.02, 11.26], [-7.33, 4.41, 11.9], [-4.89, 7.08, 11.9], [-4.1, 8.81, 12.55], [-3.23, 6.14, 12.55], [-0.87, 6.86, 13.71], [-6.47, 4.19, 13.71], [-3.23, 7.58, 14.87], [-8.99, 4.91, 14.87], [-4.89, 6.64, 15.5], [-2.44, 9.31, 15.5], [-1.65, 5.7, 16.14], [-0.79, 8.37, 16.14], [-3.31, 9.1, 17.3], [-4.02, 6.43, 17.3], [-5.68, 4.48, 18.46], [-1.65, 7.15, 18.46], [-2.44, 8.88, 19.1], [-4.89, 6.21, 19.1], [-4.1, 7.94, 19.73], [-8.12, 5.27, 19.73], [-0.87, 5.99, 20.89], [-1.58, 8.66, 20.89], [-3.23, 6.71, 22.06], [-4.1, 9.38, 22.06], [-4.89, 5.76, 22.71], [-2.45, 8.44, 22.69], [-6.54, 4.82, 23.34], [-0.81, 7.49, 23.35], [-3.31, 8.12, 24.48], [-4.06, 5.5, 24.52], [-5.6, 3.6, 25.65], [-1.6, 6.14, 25.84], [-2.33, 7.97, 26.24], [-4.88, 5.31, 26.46], [-4.02, 7.08, 26.95], [-3.1, 9.7, 26.89], [-1.29, 7.96, 27.88], [-5.81, 7.91, 6.59], [1.53, 3.2, 7.61], [-9.07, 5.88, 7.58], [-0.09, 2.25, 8.28], [2.34, 4.91, 8.28], [-6.63, 6.65, 8.91], [-5.76, 9.32, 8.92], [1.57, 4.66, 10.1], [0.83, 1.97, 10.1], [-5.68, 5.35, 11.26], [-6.54, 8.02, 11.26], [2.45, 4.41, 11.9], [-0.0, 1.74, 11.9], [0.79, 3.47, 12.55], [-8.12, 6.14, 12.55], [-5.75, 6.86, 13.71], [3.31, 4.19, 13.71], [1.65, 2.24, 14.87], [0.79, 4.91, 14.87], [0.0, 1.3, 15.5], [2.44, 3.97, 15.5], [-6.54, 5.7, 16.14], [-5.68, 8.37, 16.14], [1.58, 3.75, 17.3], [0.87, 1.08, 17.3], [-5.68, 9.82, 18.46], [-6.54, 7.15, 18.46], [2.44, 3.54, 19.1], [0.0, 0.87, 19.1], [0.79, 2.6, 19.73], [1.65, 5.27, 19.73], [-5.75, 5.99, 20.89], [-6.47, 8.66, 20.89], [-8.12, 6.71, 22.06], [0.79, 4.04, 22.06], [-0.0, 0.43, 22.7], [2.45, 3.1, 22.69], [3.24, 4.82, 23.34], [-5.69, 7.49, 23.35], [1.63, 2.82, 24.49], [-8.95, 5.53, 24.51], [-5.59, 8.94, 25.7], [-6.5, 6.22, 25.72], [-7.24, 7.99, 26.28], [-4.83, 10.64, 26.47], [0.93, 1.7, 27.04], [1.91, 4.45, 26.82], [-6.5, 7.9, 28.08], [-0.93, 2.57, 6.59], [-3.36, 3.2, 7.61], [0.71, 5.88, 7.58], [-0.09, 7.6, 8.28], [-2.55, 4.91, 8.28], [-1.74, 1.31, 8.91], [-0.87, 3.98, 8.92], [-3.32, 4.66, 10.1], [0.83, 7.31, 10.1], [4.1, 5.35, 11.26], [-1.65, 2.68, 11.26], [-2.44, 4.41, 11.9], [-0.0, 7.08, 11.9], [-4.1, 3.47, 12.55], [1.65, 6.14, 12.55], [-0.87, 1.52, 13.71], [-1.58, 4.19, 13.71], [-3.23, 2.24, 14.87], [-4.1, 4.91, 14.87], [0.0, 6.64, 15.5], [-2.44, 3.97, 15.5], [3.23, 5.7, 16.14], [-0.79, 3.03, 16.14], [-3.31, 3.75, 17.3], [0.87, 6.43, 17.3], [-0.79, 4.48, 18.46], [-1.65, 1.81, 18.46], [-2.44, 3.54, 19.1], [0.0, 6.21, 19.1], [-4.1, 2.6, 19.73], [-3.23, 5.27, 19.73], [-0.87, 0.65, 20.89], [-1.58, 3.32, 20.89], [1.65, 6.71, 22.06], [-4.1, 4.04, 22.06], [-0.0, 5.77, 22.7], [-2.44, 3.1, 22.7], [-1.64, 4.82, 23.35], [-0.8, 2.16, 23.35], [-3.27, 2.89, 24.5], [0.8, 5.57, 24.52], [-0.68, 3.53, 25.74], [-1.54, 0.9, 25.72], [-2.36, 2.62, 26.29], [0.1, 5.23, 26.48], [0.89, 7.01, 26.96], [-3.17, 4.34, 27.01], [-1.55, 2.26, 28.03], [-2.2, 5.0, 53.89], [0.11, 4.25, 52.19], [-0.5, 6.62, 50.17], [-2.09, 4.75, 48.52], [0.21, 4.0, 46.83], [-1.42, 2.19, 44.81], [-2.05, 4.64, 43.11], [0.16, 4.12, 40.12], [-0.48, 6.59, 38.42], [-2.09, 4.75, 36.41], [0.19, 4.04, 34.71], [-1.26, 2.05, 33.02], [-2.01, 4.54, 31.16], [0.03, 4.29, 29.01], [0.74, 1.79, 53.89], [-6.74, 6.39, 52.19], [2.43, 3.41, 50.17], [0.84, 1.54, 48.52], [-6.64, 6.13, 46.83], [-3.37, 9.67, 44.81], [0.88, 1.44, 43.11], [-6.68, 6.25, 40.12], [2.45, 3.39, 38.42], [0.84, 1.55, 36.41], [-6.65, 6.17, 34.71], [-3.49, 9.8, 32.93], [0.88, 1.29, 30.98], [-6.13, 5.36, 28.93], [1.71, 6.07, 53.89], [4.02, 5.32, 52.19], [-1.48, 2.35, 50.17], [1.82, 5.82, 48.52], [4.12, 5.07, 46.83], [2.49, 3.26, 44.81], [1.86, 5.71, 43.11], [4.07, 5.18, 40.12], [-1.46, 2.32, 38.42], [1.82, 5.82, 36.41], [4.1, 5.11, 34.71], [2.5, 3.26, 33.22], [1.9, 5.61, 30.81], [4.37, 4.87, 29.08], [-6.11, 3.93, 53.89], [-3.8, 3.18, 52.19], [-4.41, 5.55, 50.17], [-6.0, 3.68, 48.52], [-3.7, 2.93, 46.83], [-0.44, 6.46, 44.81], [-5.96, 3.57, 43.11], [-3.75, 3.05, 40.12], [-4.39, 5.52, 38.42], [-6.0, 3.68, 36.41], [-3.72, 2.97, 34.71], [-0.31, 6.39, 33.1], [-5.97, 3.34, 31.11], [-3.67, 2.76, 29.61], [-5.13, 8.2, 53.89], [-2.83, 7.45, 52.19], [-3.43, 9.82, 50.17], [-5.02, 7.95, 48.52], [-2.73, 7.2, 46.83], [-4.35, 5.39, 44.81], [-4.98, 7.85, 43.11], [-2.77, 7.32, 40.12], [-3.41, 9.8, 38.42], [-5.03, 7.96, 36.41], [-2.74, 7.24, 34.71], [-4.38, 5.38, 33.07], [-5.2, 7.35, 30.87], [-2.75, 6.83, 29.64]], "relaxed_positions_A": [[-0.93, 7.91, 6.59], [-3.36, 8.54, 7.61], [-4.18, 5.88, 7.58], [-4.98, 7.6, 8.28], [-7.44, 4.91, 8.28], [-1.74, 6.65, 8.91], [-5.76, 3.98, 8.92], [-8.2, 4.66, 10.1], [-4.06, 7.31, 10.1], [-0.79, 5.35, 11.26], [-1.65, 8.02, 11.26], [-7.33, 4.41, 11.9], [-4.89, 7.08, 11.9], [-4.1, 8.81, 12.55], [-3.23, 6.14, 12.55], [-0.87, 6.86, 13.71], [-6.47, 4.19, 13.71], [-3.23, 7.58, 14.87], [-8.99, 4.91, 14.87], [-4.89, 6.64, 15.5], [-2.44, 9.31, 15.5], [-1.65, 5.7, 16.14], [-0.79, 8.37, 16.14], [-3.31, 9.1, 17.3], [-4.02, 6.43, 17.3], [-5.68, 4.48, 18.46], [-1.65, 7.15, 18.46], [-2.44, 8.88, 19.1], [-4.89, 6.21, 19.1], [-4.1, 7.94, 19.73], [-8.12, 5.27, 19.73], [-0.87, 5.99, 20.89], [-1.58, 8.66, 20.89], [-3.23, 6.71, 22.06], [-4.1, 9.38, 22.06], [-4.89, 5.77, 22.71], [-2.45, 8.44, 22.69], [-6.55, 4.83, 23.34], [-0.81, 7.49, 23.35], [-3.33, 8.14, 24.47], [-4.06, 5.52, 24.52], [-5.58, 3.61, 25.64], [-1.55, 6.16, 25.76], [-2.32, 7.96, 26.21], [-4.88, 5.32, 26.44], [-4.04, 7.11, 26.88], [-3.09, 9.7, 26.85], [-1.25, 7.93, 27.84], [-5.81, 7.91, 6.59], [1.53, 3.2, 7.61], [-9.07, 5.88, 7.58], [-0.09, 2.25, 8.28], [2.34, 4.91, 8.28], [-6.63, 6.65, 8.91], [-5.76, 9.32, 8.92], [1.57, 4.66, 10.1], [0.83, 1.97, 10.1], [-5.68, 5.35, 11.26], [-6.54, 8.02, 11.26], [2.45, 4.41, 11.9], [-0.0, 1.74, 11.9], [0.79, 3.47, 12.55], [-8.12, 6.14, 12.55], [-5.75, 6.86, 13.71], [3.31, 4.19, 13.71], [1.65, 2.24, 14.87], [0.79, 4.91, 14.87], [0.0, 1.3, 15.5], [2.44, 3.97, 15.5], [-6.54, 5.7, 16.14], [-5.68, 8.37, 16.14], [1.58, 3.75, 17.3], [0.87, 1.08, 17.3], [-5.68, 9.82, 18.46], [-6.54, 7.15, 18.46], [2.44, 3.54, 19.1], [0.0, 0.87, 19.1], [0.79, 2.6, 19.73], [1.65, 5.27, 19.73], [-5.75, 5.99, 20.89], [-6.47, 8.66, 20.89], [-8.12, 6.71, 22.06], [0.79, 4.04, 22.06], [-0.0, 0.43, 22.71], [2.44, 3.1, 22.69], [3.23, 4.83, 23.34], [-5.69, 7.49, 23.35], [1.61, 2.83, 24.48], [-8.95, 5.54, 24.52], [-5.59, 8.98, 25.66], [-6.49, 6.23, 25.68], [-7.22, 8.0, 26.25], [-4.82, 10.66, 26.47], [0.94, 1.72, 27.02], [1.92, 4.45, 26.8], [-6.43, 7.94, 28.04], [-0.93, 2.57, 6.59], [-3.36, 3.2, 7.61], [0.71, 5.88, 7.58], [-0.09, 7.6, 8.28], [-2.55, 4.91, 8.28], [-1.74, 1.31, 8.91], [-0.87, 3.98, 8.92], [-3.32, 4.66, 10.1], [0.83, 7.31, 10.1], [4.1, 5.35, 11.26], [-1.65, 2.68, 11.26], [-2.44, 4.41, 11.9], [-0.0, 7.08, 11.9], [-4.1, 3.47, 12.55], [1.65, 6.14, 12.55], [-0.87, 1.52, 13.71], [-1.58, 4.19, 13.71], [-3.23, 2.24, 14.87], [-4.1, 4.91, 14.87], [0.0, 6.64, 15.5], [-2.44, 3.97, 15.5], [3.23, 5.7, 16.14], [-0.79, 3.03, 16.14], [-3.31, 3.75, 17.3], [0.87, 6.43, 17.3], [-0.79, 4.48, 18.46], [-1.65, 1.81, 18.46], [-2.44, 3.54, 19.1], [0.0, 6.21, 19.1], [-4.1, 2.6, 19.73], [-3.23, 5.27, 19.73], [-0.87, 0.65, 20.89], [-1.58, 3.32, 20.89], [1.65, 6.71, 22.06], [-4.1, 4.04, 22.06], [-0.0, 5.77, 22.7], [-2.44, 3.11, 22.69], [-1.66, 4.83, 23.34], [-0.8, 2.16, 23.34], [-3.29, 2.91, 24.49], [0.82, 5.59, 24.51], [-0.67, 3.57, 25.68], [-1.52, 0.92, 25.69], [-2.34, 2.64, 26.25], [0.12, 5.25, 26.44], [0.92, 7.01, 26.92], [-3.14, 4.38, 26.95], [-1.48, 2.29, 27.98], [-2.18, 5.07, 53.87], [0.13, 4.32, 52.18], [-0.48, 6.69, 50.16], [-2.07, 4.82, 48.51], [0.23, 4.07, 46.81], [-1.4, 2.26, 44.79], [-2.03, 4.72, 43.1], [0.18, 4.19, 40.1], [-0.46, 6.66, 38.41], [-2.07, 4.82, 36.39], [0.21, 4.11, 34.7], [-1.23, 2.07, 32.93], [-2.04, 4.62, 31.16], [-0.01, 4.4, 28.94], [0.76, 1.87, 53.87], [-6.72, 6.46, 52.18], [2.45, 3.49, 50.16], [0.86, 1.62, 48.51], [-6.62, 6.21, 46.81], [-3.35, 9.74, 44.79], [0.9, 1.51, 43.1], [-6.66, 6.33, 40.1], [2.47, 3.46, 38.41], [0.86, 1.62, 36.39], [-6.63, 6.25, 34.7], [-3.49, 9.81, 32.89], [0.87, 1.29, 31.0], [-6.12, 5.35, 28.81], [1.74, 6.14, 53.87], [4.04, 5.39, 52.18], [-1.46, 2.42, 50.16], [1.84, 5.89, 48.51], [4.14, 5.14, 46.81], [2.52, 3.33, 44.79], [1.88, 5.79, 43.1], [4.09, 5.26, 40.1], [-1.44, 2.39, 38.41], [1.84, 5.89, 36.39], [4.12, 5.18, 34.7], [2.51, 3.3, 33.2], [1.87, 5.67, 30.71], [4.35, 4.92, 29.02], [-6.09, 4.01, 53.87], [-3.78, 3.25, 52.18], [-4.39, 5.62, 50.16], [-5.98, 3.76, 48.51], [-3.68, 3.0, 46.81], [-0.42, 6.54, 44.79], [-5.94, 3.65, 43.1], [-3.73, 3.12, 40.1], [-4.37, 5.6, 38.41], [-5.98, 3.76, 36.39], [-3.7, 3.04, 34.7], [-0.28, 6.48, 33.08], [-5.97, 3.39, 31.03], [-3.65, 2.83, 29.54], [-5.11, 8.28, 53.87], [-2.81, 7.53, 52.18], [-3.41, 9.9, 50.16], [-5.0, 8.03, 48.51], [-2.71, 7.28, 46.81], [-4.33, 5.47, 44.79], [-4.96, 7.92, 43.1], [-2.75, 7.39, 40.1], [-3.39, 9.87, 38.41], [-5.01, 8.03, 36.39], [-2.72, 7.32, 34.7], [-4.35, 5.46, 33.03], [-5.25, 7.37, 30.77], [-2.78, 6.85, 29.57]], "largest_force_eV_per_A": 0.027}, "notes_on_the_results": {"warnings": ["The slab of IrF₃ carries a field, by which its levels are put 0.20 eV higher at the interface than in its middle. The values are less sure for that.", "Alone, the slab of IrF₃ has states deep in its gap, as a face that isn't fully reconstructed does. Its bare levels, the dipole and the work may therefore be far from a real surface's, and so may the line-up where the crystals hardly bond.", "Alone, the slab of GeSb₂Te₄ has states deep in its gap, as a face that isn't fully reconstructed does. Its bare levels, the dipole and the work may therefore be far from a real surface's, and so may the line-up where the crystals hardly bond.", "Spin–orbit coupling may close or invert GeSb₂Te₄'s gap, so its edges may be out by a few tenths of an eV.", "The joined cell has next to no gap in r²SCAN, so the offsets depend on how the states there are filled.", "The comparison with measurements had no search of the whole zone, and took every spin–orbit shift from r²SCAN, so it doesn't test how the edges of GeSb₂Te₄ are found here."]}, "run_times": ["structure search with the learned potential PET-MAD and D3 (214 atoms): 688 s on 16 vCPUs (AMD EPYC).", "r²SCAN+rVV10 potentials and edges of a bulk crystal in our DFT code, 2 runs (7 to 8 atoms): 5 to 18 s each on 16 vCPUs (AMD EPYC, Intel Xeon).", "HSE06 band edges of a bulk crystal in our DFT code, 2 runs (7 to 8 atoms): 9 to 31 s each on 16 vCPUs (AMD EPYC).", "r²SCAN+rVV10 relaxation of a slab in our DFT code, 3 runs (70 to 214 atoms): 70 to 889 s each on 16 vCPUs (AMD EPYC).", "r²SCAN+rVV10 single point of a slab in our DFT code, 3 runs (70 to 214 atoms): 39 to 547 s each on 16 vCPUs (Intel Xeon).", "HSE06 band edges of IrF₃, at listed points and over the zone, in our DFT code (8 atoms): 14 s on 16 vCPUs (Intel Xeon).", "HSE06 band edges of GeSb₂Te₄, at listed points and over the zone, in our DFT code (7 atoms): 35 s on 16 vCPUs (Intel Xeon).", "HSE06 band edges of GeSb₂Te₄ over the zone, without and with spin–orbit coupling, each started from r²SCAN, in our DFT code (7 atoms): 131 s on 16 vCPUs (Intel Xeon)."]}